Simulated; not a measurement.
{"series": "Ordered monolayers: R = biphenyl-4-yl; bare Ta(110); 4.35 molecules per nm²", "what_changes": "the head", "about": "These values are gathered from the members' own records, and the series may have further members that aren't given here. A pair of members is compared in the methods that have both. The methods disagree on it if two put it in opposite orders, each by more than any stated margin, and it's otherwise too close to tell if one is within that margin. Signs are counted likewise. A percentage is null where the mean size is within the margin. Agreement between methods doesn't show that they're right.", "quantities": [{"quantity": "the energy of the equation, per molecule, in eV", "methods_and_checks": ["Plane-wave PAW DFT in VASP 6.6.1, at 0 K with no vibrations. rev-vdW-DF2 relaxed the structures, and r²SCAN+rVV10, optB88-vdW and BEEF-vdW are single points on those. These calculations missed our marks against measured monolayers, as their changes of work function are off by 69 to 87%, mostly too negative, and their energies are unchecked. A second, harder search of 55 random layers found a packing over 0.1 eV lower for 3 of them, by up to 0.3 eV (16%). It moved their changes of work function, which depend strongly on the packing, by about 0.14 eV (12%) on average, and by up to 1.6 eV."], "members": [{"member": "R–COOH → RCOO* + ½ H₂", "note": "A carboxylate has bent over, and binds through its carbon too, with two single C–O bonds. Its dipole is unlike the upright form's.", "rev-vdW-DF2": -3.93, "r²SCAN+rVV10": -4.36, "optB88-vdW": -4.21, "BEEF-vdW": -3.23}, {"member": "R–PO(OH)₂ → RPO₃H* + ½ H₂", "rev-vdW-DF2": -3.54, "r²SCAN+rVV10": -3.79, "optB88-vdW": -3.94, "BEEF-vdW": -3.04}, {"member": "R–SH → RS* + ½ H₂", "rev-vdW-DF2": -3.38, "r²SCAN+rVV10": -3.69, "optB88-vdW": -3.55, "BEEF-vdW": -2.94}], "agreement": {"margin": 0.1, "all methods": {"on_each_member's_sign": {"agree": 3, "disagree": 0}, "on_each_pair's_order": {"agree": 2, "disagree": 0, "too_close_to_tell": 1}}, "r²SCAN+rVV10 against rev-vdW-DF2": {"on_each_member's_sign": {"agree": 3, "disagree": 0}, "on_each_pair's_order": {"agree": 2, "disagree": 0, "too_close_to_tell": 1}, "mean_difference": -0.33, "mean_absolute_difference_as_percent_of_the_mean_size": 9.1, "mean_absolute_difference_in_changes_between_members_as_percent_of_their_mean_size": 32.7}, "optB88-vdW against rev-vdW-DF2": {"on_each_member's_sign": {"agree": 3, "disagree": 0}, "on_each_pair's_order": {"agree": 3, "disagree": 0}, "mean_difference": -0.283, "mean_absolute_difference_as_percent_of_the_mean_size": 7.8, "mean_absolute_difference_in_changes_between_members_as_percent_of_their_mean_size": 41.8}, "BEEF-vdW against rev-vdW-DF2": {"on_each_member's_sign": {"agree": 3, "disagree": 0}, "on_each_pair's_order": {"agree": 2, "disagree": 0, "too_close_to_tell": 1}, "mean_difference": 0.547, "mean_absolute_difference_as_percent_of_the_mean_size": 15.1, "mean_absolute_difference_in_changes_between_members_as_percent_of_their_mean_size": 47.3}}}, {"quantity": "the change of work function, in eV", "methods_and_checks": ["Plane-wave PAW DFT in VASP 6.6.1, at 0 K with no vibrations. rev-vdW-DF2 relaxed the structures, and r²SCAN+rVV10, optB88-vdW and BEEF-vdW are single points on those. These calculations missed our marks against measured monolayers, as their changes of work function are off by 69 to 87%, mostly too negative, and their energies are unchecked. A second, harder search of 55 random layers found a packing over 0.1 eV lower for 3 of them, by up to 0.3 eV (16%). It moved their changes of work function, which depend strongly on the packing, by about 0.14 eV (12%) on average, and by up to 1.6 eV."], "members": [{"member": "R–COOH → RCOO* + ½ H₂", "note": "A carboxylate has bent over, and binds through its carbon too, with two single C–O bonds. Its dipole is unlike the upright form's.", "rev-vdW-DF2": -1.22, "r²SCAN+rVV10": -1.35, "optB88-vdW": -1.15, "BEEF-vdW": -1.12}, {"member": "R–PO(OH)₂ → RPO₃H* + ½ H₂", "rev-vdW-DF2": -2.51, "r²SCAN+rVV10": -2.74, "optB88-vdW": -2.46, "BEEF-vdW": -2.41}, {"member": "R–SH → RS* + ½ H₂", "rev-vdW-DF2": -1.95, "r²SCAN+rVV10": -2.13, "optB88-vdW": -1.91, "BEEF-vdW": -1.87}], "agreement": {"margin": 0.3, "all methods": {"on_each_member's_sign": {"agree": 3, "disagree": 0}, "on_each_pair's_order": {"agree": 3, "disagree": 0}}, "r²SCAN+rVV10 against rev-vdW-DF2": {"on_each_member's_sign": {"agree": 3, "disagree": 0}, "on_each_pair's_order": {"agree": 3, "disagree": 0}, "mean_difference": -0.18, "mean_absolute_difference_as_percent_of_the_mean_size": 9.5, "mean_absolute_difference_in_changes_between_members_as_percent_of_their_mean_size": 7.8}, "optB88-vdW against rev-vdW-DF2": {"on_each_member's_sign": {"agree": 3, "disagree": 0}, "on_each_pair's_order": {"agree": 3, "disagree": 0}, "mean_difference": 0.0533, "mean_absolute_difference_as_percent_of_the_mean_size": 2.8, "mean_absolute_difference_in_changes_between_members_as_percent_of_their_mean_size": 2.3}, "BEEF-vdW against rev-vdW-DF2": {"on_each_member's_sign": {"agree": 3, "disagree": 0}, "on_each_pair's_order": {"agree": 3, "disagree": 0}, "mean_difference": 0.0933, "mean_absolute_difference_as_percent_of_the_mean_size": 4.9, "mean_absolute_difference_in_changes_between_members_as_percent_of_their_mean_size": 1.6}}}]}